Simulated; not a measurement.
{"series": "Adsorption of the disubstituted silanes, SiH2X2, on bare bixbyite Y₂O₃(111)", "what_changes": "the group X", "about": "These values are gathered from the members' own records, and the series may have further members that aren't given here. A pair of members is compared in the methods that have both. The methods disagree on it if two put it in opposite orders, each by more than any stated margin, and it's otherwise too close to tell if one is within that margin. Signs are counted likewise. A percentage is null where the mean size is within the margin. Agreement between methods doesn't show that they're right.", "quantities": [{"quantity": "adsorption energy, in eV", "methods_and_checks": ["Plane-wave PAW DFT, with one adsorbate in a periodic slab's cell. A learned potential proposed the poses, r²SCAN+rVV10 relaxed the best, and the other functionals took its lowest structure, which they relaxed again on metals and left as it was elsewhere, so another form may be lower in them. Each value is for the lowest structure found in which the adsorbate stays whole, counted from the clean slab and the free adsorbate, and is negative for binding. A member that reacted in every start, or in effect in its lowest structure, is missing. Reactions weren't searched for and no barrier was calculated, so a member with no remark on a lower product may be only metastable too. Members can also differ in their cell, as each one's coverage shows, and unlike surfaces in their slab's thickness and in how fully they're ended."], "members": [{"member": "SiH2I2", "note": "0.5 per nm²; I bonded to the surface's Y at 3.47 Å; the search also met a lower product of a reaction, at -4.40 eV in r²SCAN+rVV10; its class is unchecked against measurements", "r²SCAN+rVV10": -0.95, "rev-vdW-DF2": -0.82, "RPBE-D3": -0.8, "HSE06-D3": -1.25, "ωB97M-V": -1.03}, {"member": "SiH2(NEt2)2", "note": "0.5 per nm²; Si bonded to the surface's O at 1.72 Å; its class is unchecked against measurements", "r²SCAN+rVV10": -2.38, "rev-vdW-DF2": -1.96, "RPBE-D3": -1.95, "HSE06-D3": -2.7, "ωB97M-V": -2.49}, {"member": "SiH2(NHtBu)2", "note": "0.5 per nm²; N bonded to the surface's Y at 2.49 Å; its class is unchecked against measurements", "r²SCAN+rVV10": -2.31, "rev-vdW-DF2": -1.94, "RPBE-D3": -2.05, "HSE06-D3": -2.66, "ωB97M-V": -2.44}], "agreement": {"margin": 0.05, "all methods": {"on_each_member's_sign": {"agree": 3, "disagree": 0}, "on_each_pair's_order": {"agree": 2, "disagree": 1}}, "rev-vdW-DF2 against r²SCAN+rVV10": {"on_each_member's_sign": {"agree": 3, "disagree": 0}, "on_each_pair's_order": {"agree": 2, "disagree": 0, "too_close_to_tell": 1}, "mean_difference": 0.307, "mean_absolute_difference_as_percent_of_the_mean_size": 16.3, "mean_absolute_difference_in_changes_between_members_as_percent_of_their_mean_size": 20.3}, "RPBE-D3 against r²SCAN+rVV10": {"on_each_member's_sign": {"agree": 3, "disagree": 0}, "on_each_pair's_order": {"agree": 2, "disagree": 1}, "mean_difference": 0.28, "mean_absolute_difference_as_percent_of_the_mean_size": 14.9, "mean_absolute_difference_in_changes_between_members_as_percent_of_their_mean_size": 19.6}, "HSE06-D3 against r²SCAN+rVV10": {"on_each_member's_sign": {"agree": 3, "disagree": 0}, "on_each_pair's_order": {"agree": 2, "disagree": 0, "too_close_to_tell": 1}, "mean_difference": -0.323, "mean_absolute_difference_as_percent_of_the_mean_size": 17.2, "mean_absolute_difference_in_changes_between_members_as_percent_of_their_mean_size": 3.5}, "ωB97M-V against r²SCAN+rVV10": {"on_each_member's_sign": {"agree": 3, "disagree": 0}, "on_each_pair's_order": {"agree": 2, "disagree": 0, "too_close_to_tell": 1}, "mean_difference": -0.107, "mean_absolute_difference_as_percent_of_the_mean_size": 5.7, "mean_absolute_difference_in_changes_between_members_as_percent_of_their_mean_size": 3.5}}}]}